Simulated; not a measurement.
{"material": "I4₁/amd BaCu₂O₂(001) on I-42m Cu₂CdSnS₄(001)", "family": "junctions of semiconductors and insulators", "design": {"substrate": "Cu2CdSnS4", "film": "BaCu2O2", "fit": 1}, "method": "One abrupt interface between two stoichiometric slabs in vacuum, at 0 K, with the film strained to the substrate. Indices are on the axes of each space group's standard setting. Each crystal was relaxed beforehand in r²SCAN+rVV10 in VASP. The learned potential PET-MAD ranked its faces and endings, and with D3 chose the arrangement, and but for magnetic metals and some other magnets set the film's thinning and inner displacements and each slab's far face, which DFT holds as they are. r²SCAN+rVV10 in our DFT code (PAW, 480 eV, dipole correction) relaxed up to 6 Å on each side of the interface, and the same atoms of each slab alone, for up to three pairs of endings. The values are those of the pair with the highest work of separation less the cost of its two cuts, which is the potential's less what the bare slabs gain in DFT. Band edges are those of the unstrained bulk crystals in HSE06, plus any spin–orbit shift from r²SCAN in VASP, lined up by the atoms' potentials in each slab's middle, and followed to the interface along any field there.", "check_against_measurements": {"summary": "The valence offsets were compared with published measurements on 103 pairs, whatever face was measured, and the conduction offsets on 40, many of them derived from measured gaps. They were 0.91 and 0.93 eV off (root mean square). Half of the valence offsets were within 0.38 eV, but 19 missed by over 1 eV, and the worst by 3.9 eV. Sorted afterwards, those with a face that is said to be made neutral by a partly filled plane, or with a warning of a field, did no better than predicting no change, and those with a gap of over 6 eV were about 1.2 eV off. The work and the dipole are unchecked. About a fifth of the library was added after this comparison: most of its magnets, ordered alloys and semimetals, every crystal of over 24 atoms, and those with Pr, Nd or a noble gas.", "properties": {"valence offset": {"bar": "missed, with a mean error in a change of 0.92 eV, against a bar of 0.35 and 1.76 for predicting no change", "least_change_taken_as_resolved": "0.95 eV"}, "conduction offset": {"bar": "missed, with a mean error in a change of 0.70 eV, against a bar of 0.35 and 1.42 for predicting no change", "least_change_taken_as_resolved": "0.95 eV"}}}, "warnings": ["Nothing tests how far the two crystals would react in time, or whether this interface could be grown. Other faces, endings or oxygen contents can give very different values."], "caution": "Some of these results are doubtful; see the notes after them.", "substrate": {"formula": "Cu2CdSnS4", "space_group": "I-42m", "lattice_lengths_A": [5.559, 5.559, 10.857], "face": "(001)", "cells_in_the_ending": 1, "outer_planes_before_relaxing": "Cu, S₂ at 1.2 Å, CdSn at 2.7 Å (the cut goes through a plane of Cu₂, and leaves it partly filled, with Cu)", "on_the_relaxed_bare_face": "each element's outermost atom lies at a depth of 0.0 Å for Cu, 0.1 Å for S, 1.6 Å for Cd and 1.6 Å for Sn", "hse06_gap_eV": 1.07, "r2scan_rvv10_gap_without_spin_orbit_coupling_eV": 0.29, "spin_orbit_coupling_included": true, "bare_ionisation_energy_eV": 5.59, "bare_electron_affinity_eV": 4.52}, "film": {"formula": "BaCu2O2", "space_group": "I4_1/amd", "lattice_lengths_A": [5.693, 5.693, 10.027], "face": "(001)", "cells_in_the_ending": 1, "outer_planes_before_relaxing": "Cu, BaO₂ at 1.3 Å, Cu₂ at 2.5 Å (the cut goes through a plane of Cu₂, and leaves it partly filled, with Cu)", "on_the_relaxed_bare_face": "each element's outermost atom lies at a depth of 0.0 Å for Ba, 0.0 Å for O and 0.1 Å for Cu", "note": "The lattice lengths are the unstrained crystal's, and the bare levels the strained film's.", "hse06_gap_eV": 2.58, "r2scan_rvv10_gap_without_spin_orbit_coupling_eV": 1.58, "spin_orbit_coupling_included": true, "bare_ionisation_energy_eV": 4.06, "bare_electron_affinity_eV": 1.48}, "fit": "1 cell of BaCu₂O₂(001) on 1 of Cu₂CdSnS₄(001), with [010] along [100], in 30.9 Å² and 80 atoms; the film is strained by −2.4% and −2.4% in the plane and +2.2% along its normal", "values": {"valence_offset_eV": 0.03, "conduction_offset_eV": 1.54, "work_of_separation_J_per_m2": 1.13, "shortest_distance_across_A": 1.9, "interface_dipole_eV": -1.5, "alignment": "between types I and II, as the two valence edges are nearly level"}, "standard_errors": {}, "definitions": {"valence_offset_eV": "The film's valence edge less the substrate's.", "conduction_offset_eV": "The film's conduction edge less the substrate's.", "work_of_separation_J_per_m2": "The energy to part the interface into two relaxed slabs, with the film still strained.", "shortest_distance_across_A": "The shortest distance between an atom of the substrate and one of the film.", "interface_dipole_eV": "How far joining raises the film's levels against the substrate's, from where a common vacuum level puts them."}, "search": ["the learned potential PET-MAD, with D3's dispersion, relaxed 32 placings, and has a work of separation of 1.16 J/m² for this one", "Cu₂CdSnS₄ ends, before relaxing and in one cell of its face, in Cu, S₂ at 1.2 Å, CdSn at 2.7 Å (the cut goes through a plane of Cu₂, and leaves it partly filled, with Cu)", "BaCu₂O₂ ends, before relaxing and in one cell of its face, in Cu, BaO₂ at 1.3 Å, Cu₂ at 2.5 Å (the cut goes through a plane of Cu₂, and leaves it partly filled, with Cu)"], "other_endings": [], "bonding": "shortest distance across 1.90 Å (O–Cu, the film's atom first); contacts within 1.17 times their covalent radii and 0.7 Å of both atoms' shortest: O–Cu 3.2 per nm² at 1.90 Å, Cu–S 3.2 per nm² at 2.27 Å, Cu–Cu 3.2 per nm² at 2.52 Å, Ba–S 3.2 per nm² at 3.06 Å", "structure": {"cell_A": [[5.559, 0.0, 0.0], [0.0, 5.559, 0.0], [0.0, 0.0, 60.48]], "symbols": "Cu S S Cd Sn S S Cu Cu S S Cd Sn S S Cu Cu S S Cd Sn S S Cu Cu S S Cd Sn S S Cu Cu S S Cd Sn S S Cu Cu O Ba O Cu Cu O Ba O Cu Cu O Ba O Cu Cu O Ba O Cu Cu O Ba O Cu Cu O Ba O Cu Cu O Ba O Cu Cu O Ba O Cu", "substrate_atoms": 40, "positions_from_the_learned_potential_A": [[0.0, 2.79, 7.42], [4.01, 1.35, 7.5], [1.57, 4.21, 7.5], [0.0, 5.56, 9.0], [2.78, 2.78, 9.03], [1.44, 1.43, 10.56], [4.13, 4.12, 10.56], [2.78, 5.55, 11.73], [0.0, 2.77, 11.74], [1.34, 4.22, 12.93], [4.22, 1.34, 12.93], [2.78, 2.78, 14.45], [5.56, 5.56, 14.45], [4.22, 4.22, 15.97], [1.34, 1.34, 15.97], [5.56, 2.78, 17.17], [2.78, 5.56, 17.17], [4.12, 1.44, 18.36], [1.44, 4.12, 18.36], [5.56, 5.56, 19.88], [2.78, 2.78, 19.88], [1.44, 1.44, 21.4], [4.12, 4.12, 21.4], [2.78, 5.56, 22.59], [5.56, 2.78, 22.59], [1.34, 4.22, 23.79], [4.22, 1.34, 23.79], [2.78, 2.78, 25.31], [5.56, 5.56, 25.31], [4.22, 4.22, 26.83], [1.34, 1.34, 26.83], [5.56, 2.77, 28.03], [2.77, 5.55, 27.99], [4.11, 1.41, 29.2], [1.46, 4.12, 29.2], [5.53, 5.48, 30.7], [2.8, 2.76, 30.73], [1.17, 1.63, 32.05], [4.01, 4.18, 32.37], [0.1, 3.27, 33.53], [0.53, 3.31, 52.96], [4.28, 3.31, 52.98], [4.17, 0.53, 53.06], [1.5, 0.54, 52.6], [1.52, 4.78, 51.35], [1.52, 1.85, 51.35], [1.57, 3.32, 50.25], [4.28, 3.32, 50.34], [4.27, 0.54, 50.26], [2.86, 0.54, 49.08], [0.12, 0.54, 49.07], [1.49, 0.54, 47.83], [1.49, 3.32, 47.74], [4.27, 3.32, 47.65], [4.27, 1.93, 46.46], [4.27, 4.71, 46.46], [4.27, 0.54, 45.26], [1.49, 0.54, 45.18], [1.49, 3.32, 45.09], [0.1, 3.32, 43.89], [2.88, 3.32, 43.89], [4.27, 3.32, 42.7], [4.27, 0.54, 42.61], [1.49, 0.54, 42.53], [1.49, 4.71, 41.33], [1.49, 1.93, 41.33], [1.49, 3.32, 40.14], [4.27, 3.32, 40.05], [4.27, 0.54, 39.96], [2.89, 0.54, 38.76], [0.1, 0.54, 38.77], [1.49, 0.55, 37.58], [1.5, 3.32, 37.47], [4.29, 3.37, 37.47], [4.28, 2.0, 36.25], [4.28, 4.79, 36.32], [4.3, 0.6, 35.13], [1.52, 0.48, 34.84], [1.43, 3.29, 34.89], [3.26, 3.41, 34.36]], "relaxed_positions_A": [[0.0, 2.79, 7.42], [4.01, 1.35, 7.5], [1.57, 4.21, 7.5], [0.0, 5.56, 9.0], [2.78, 2.78, 9.03], [1.44, 1.43, 10.56], [4.13, 4.12, 10.56], [2.78, 5.55, 11.73], [0.0, 2.77, 11.74], [1.34, 4.22, 12.93], [4.22, 1.34, 12.93], [2.78, 2.78, 14.45], [5.56, 5.56, 14.45], [4.22, 4.22, 15.97], [1.34, 1.34, 15.97], [5.56, 2.78, 17.17], [2.78, 5.56, 17.17], [4.12, 1.44, 18.36], [1.44, 4.12, 18.36], [5.56, 5.56, 19.88], [2.78, 2.78, 19.88], [1.44, 1.44, 21.4], [4.12, 4.12, 21.4], [2.78, 5.56, 22.59], [5.56, 2.78, 22.59], [1.34, 4.22, 23.79], [4.22, 1.34, 23.79], [2.78, 2.78, 25.31], [5.56, 5.56, 25.31], [4.22, 4.22, 26.83], [1.34, 1.34, 26.83], [5.55, 2.77, 28.04], [2.78, 5.56, 28.0], [4.12, 1.4, 29.21], [1.47, 4.11, 29.2], [5.54, 5.45, 30.72], [2.81, 2.77, 30.74], [1.18, 1.63, 32.05], [3.99, 4.2, 32.4], [0.1, 3.29, 33.52], [0.53, 3.32, 52.96], [4.28, 3.32, 52.98], [4.17, 0.54, 53.07], [1.49, 0.55, 52.6], [1.51, 4.79, 51.35], [1.51, 1.86, 51.35], [1.56, 3.33, 50.25], [4.28, 3.33, 50.34], [4.27, 0.55, 50.27], [2.85, 0.55, 49.08], [0.12, 0.55, 49.07], [1.49, 0.55, 47.83], [1.49, 3.33, 47.74], [4.27, 3.33, 47.65], [4.27, 1.94, 46.46], [4.27, 4.72, 46.46], [4.27, 0.55, 45.27], [1.49, 0.55, 45.18], [1.48, 3.33, 45.09], [0.1, 3.33, 43.9], [2.87, 3.33, 43.9], [4.26, 3.33, 42.71], [4.27, 0.55, 42.62], [1.49, 0.55, 42.53], [1.49, 4.72, 41.34], [1.49, 1.94, 41.34], [1.49, 3.33, 40.14], [4.27, 3.33, 40.06], [4.26, 0.55, 39.97], [2.87, 0.55, 38.77], [0.09, 0.55, 38.77], [1.48, 0.55, 37.58], [1.5, 3.32, 37.49], [4.29, 3.38, 37.46], [4.27, 2.01, 36.26], [4.27, 4.79, 36.31], [4.29, 0.6, 35.13], [1.51, 0.5, 34.87], [1.44, 3.33, 34.86], [3.3, 3.41, 34.4]], "largest_force_eV_per_A": 0.024}, "notes_on_the_results": {"known_limit": "Our DFT code often warns that a k-mesh, which is shifted off Γ, lacks the crystal's symmetry. For 107 bulk crystals with that warning, the HSE06 gaps were within 0.1 eV of VASP's. Its effect on the slabs is untested. ", "warnings": ["Cu₂CdSnS₄'s bare levels, and so the dipole, are those of its partly filled plane, and may be far from a real surface's. So may the line-up, where the crystals hardly bond.", "BaCu₂O₂'s bare levels, and so the dipole, are those of its partly filled plane, and may be far from a real surface's. So may the line-up, where the crystals hardly bond.", "Alone, the slab of BaCu₂O₂ has rearranged, moving an atom of Cu by 1.2 Å, much as in the joined cell. Its bare levels are that slab's, and the work is measured against it."]}, "run_times": ["structure search with the learned potential PET-MAD and D3 (80 atoms): 132 s on 16 vCPUs (AMD EPYC).", "r²SCAN+rVV10 potentials and edges of a bulk crystal in our DFT code, 2 runs (8 to 10 atoms): 5 to 6 s each on 16 vCPUs (AMD EPYC).", "HSE06 band edges of a bulk crystal in our DFT code, 2 runs (8 to 10 atoms): 7 to 10 s each on 16 vCPUs (AMD EPYC).", "r²SCAN+rVV10 relaxation of a slab in our DFT code, 3 runs (40 to 80 atoms): 45 to 453 s each on 16 vCPUs (AMD EPYC, Intel Xeon).", "r²SCAN+rVV10 single point of a slab in our DFT code, 3 runs (40 to 80 atoms): 23 to 114 s each on 16 vCPUs (AMD EPYC)."]}